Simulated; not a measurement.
{"property": "local vibrational modes of a defect", "host": "germanium", "formula": "Ge", "defect": "P on a site of Ge paired with a vacancy of Ge", "symbol": "P_Ge–v_Ge", "charge": "0", "method": "Plane-wave PAW DFT in VASP 6.6.1, in the meta-GGA r²SCAN, was to relax the defect in a supercell, of 64 sites with a 2×2×2 k-mesh, and find its modes by finite displacements. The form and spin that it starts from were the lowest at this charge in HSE06, in a search of many sites, shapes and spins in our DFT code, on an earlier build, in which this charge is stable for some Fermi levels. That leaves out states whose carrier spreads into the host's bands. Such a search misses a lower form in about 4% of cases.", "no_result_in_r²SCAN_in_that_cell": "Its highest filled level and its lowest empty one nearly coincide. So it has no wavenumbers here, which doesn't show that the real defect lacks local modes.", "run_times": ["r²SCAN relaxation, force constants and local modes, in VASP, with no result: 2,692 s on 32 vCPUs (Intel Xeon)."]}